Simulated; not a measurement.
{"material": "amorphous Si₄₉Mg₄₃Ti₈ oxynitride with 23% N", "family": "silicate, aluminate and oxynitride glasses", "design": {"Al": 0, "Mg": 43, "Sr": 0, "La": 0, "Y": 0, "Sc": 0, "Ta": 0, "Ti": 8, "nitrogen": 23}, "nominal_atomic_percent": {"Si": 20.35, "Mg": 17.86, "Ti": 3.32, "O": 45.02, "N": 13.45}, "method": "One small cell of this glass, which a learned potential quenched from the melt. r²SCAN in the DFT code relaxed the atoms without spin, in a cell whose volume the potential had set, and HSE06 was run on the result. A gap lies between a cell's highest filled and lowest empty levels at Γ, so tail and defect states count. The formation energy is from the elements' crystals and O₂ and N₂ molecules, with no correction. The quench is many orders of magnitude faster than any real melt's, and the glass has no hydrogen or pores, so a deposited film may be denser or lighter. This composition may crystallise, unmix or lose nitrogen when it is really melted.", "check_against_measurements": "None of these values has been checked against measurements.", "atoms_in_the_cell": {"Mg": 14, "N": 10, "O": 35, "Si": 15, "Ti": 3}, "shows_crystalline_order": false, "formation_energy_ev_per_atom": -2.515, "r2scan_gap_ev": 2.864, "hse06_gap_ev": 4.115, "relaxation": {"converged": true, "steps": 7, "energy_change_ev": -0.131, "largest_force_left_ev_per_angstrom": 0.03}, "structure_from_the_learned_potential": {"cubic_cell_side_angstrom": 9.77, "positions_angstrom": {"Mg": [[3.67, 4.286, 6.066], [3.347, 4.396, 3.066], [1.474, 2.252, 4.812], [2.455, 9.515, 4.122], [0.373, 4.572, 0.52], [7.655, 5.978, 8.677], [1.658, 7.846, 0.651], [7.069, 9.529, 3.909], [7.901, 8.989, 0.565], [9.188, 4.036, 3.63], [7.608, 6.145, 5.12], [0.087, 1.148, 9.191], [0.999, 6.29, 5.349], [2.563, 2.934, 9.144]], "N": [[2.19, 8.047, 5.59], [5.611, 1.326, 7.125], [4.096, 5.549, 7.528], [3.211, 9.769, 7.775], [3.679, 8.073, 3.275], [8.308, 7.114, 1.495], [2.34, 7.506, 8.451], [6.098, 2.932, 2.295], [3.367, 2.717, 1.685], [1.258, 1.023, 3.063]], "O": [[7.866, 1.017, 9.351], [7.274, 4.329, 4.357], [8.0, 7.973, 8.617], [7.724, 9.748, 5.893], [6.703, 6.136, 6.956], [2.99, 5.716, 4.542], [6.71, 3.918, 9.559], [9.138, 4.78, 8.558], [4.848, 7.412, 5.683], [0.534, 8.28, 3.027], [4.65, 3.657, 4.472], [1.524, 5.145, 6.901], [0.877, 2.397, 7.945], [5.914, 8.147, 1.492], [6.872, 7.477, 3.805], [6.159, 5.538, 1.867], [9.097, 7.057, 6.147], [3.576, 8.756, 0.641], [5.183, 1.588, 0.078], [0.053, 3.406, 5.403], [8.314, 0.194, 2.487], [2.208, 4.844, 9.391], [1.471, 3.606, 3.208], [8.52, 4.125, 1.738], [0.428, 9.445, 0.736], [5.181, 7.867, 8.336], [3.432, 2.782, 7.36], [1.036, 6.225, 1.517], [0.499, 9.345, 7.42], [3.09, 1.184, 5.387], [4.926, 0.526, 2.468], [9.481, 5.958, 3.842], [6.66, 1.791, 4.625], [0.922, 2.537, 0.73], [7.871, 2.518, 7.079]], "Si": [[3.784, 8.528, 8.78], [6.94, 4.131, 1.407], [6.84, 6.983, 2.252], [3.894, 1.315, 6.846], [7.001, 1.445, 6.203], [6.141, 3.256, 3.99], [5.202, 6.694, 7.125], [1.769, 2.378, 2.118], [1.977, 8.686, 7.131], [4.496, 8.769, 2.041], [4.853, 1.959, 1.626], [0.133, 9.738, 2.347], [2.534, 5.747, 8.099], [9.641, 6.828, 2.475], [3.507, 7.267, 4.744]], "Ti": [[9.706, 3.678, 7.212], [8.642, 8.484, 7.049], [6.591, 2.126, 8.767]]}}, "structure_relaxed_by_dft": {"cubic_cell_side_angstrom": 9.77, "positions_angstrom": {"Mg": [[3.651, 4.242, 6.084], [3.306, 4.408, 3.083], [1.424, 2.214, 4.817], [2.585, 9.568, 4.138], [0.341, 4.569, 0.507], [7.7, 6.03, 8.684], [1.613, 7.79, 0.599], [7.15, 9.524, 3.923], [7.938, 9.005, 0.571], [9.15, 4.031, 3.643], [7.552, 6.161, 5.135], [0.118, 1.161, 9.209], [1.0, 6.33, 5.322], [2.622, 2.989, 9.229]], "N": [[2.209, 8.075, 5.576], [5.597, 1.343, 7.123], [4.056, 5.532, 7.507], [3.211, 9.757, 7.793], [3.746, 8.082, 3.306], [8.341, 7.103, 1.469], [2.321, 7.487, 8.412], [6.08, 2.948, 2.291], [3.354, 2.753, 1.628], [1.318, 0.987, 3.039]], "O": [[7.889, 1.033, 9.351], [7.227, 4.345, 4.36], [8.047, 8.011, 8.601], [7.71, 9.765, 5.884], [6.701, 6.115, 6.991], [2.965, 5.735, 4.535], [6.709, 3.904, 9.571], [9.125, 4.769, 8.549], [4.875, 7.36, 5.684], [0.552, 8.24, 3.03], [4.611, 3.634, 4.466], [1.49, 5.134, 6.862], [0.876, 2.411, 7.929], [5.959, 8.198, 1.486], [6.916, 7.495, 3.784], [6.176, 5.561, 1.866], [9.075, 7.108, 6.148], [3.562, 8.685, 0.649], [5.196, 1.585, 0.059], [9.766, 3.352, 5.383], [8.365, 0.193, 2.485], [2.151, 4.86, 9.37], [1.464, 3.565, 3.211], [8.522, 4.136, 1.753], [0.427, 9.419, 0.725], [5.162, 7.826, 8.349], [3.442, 2.784, 7.457], [1.053, 6.187, 1.546], [0.52, 9.381, 7.41], [3.083, 1.234, 5.44], [4.83, 0.55, 2.437], [9.457, 5.947, 3.856], [6.642, 1.794, 4.613], [0.916, 2.534, 0.732], [7.848, 2.508, 7.092]], "Si": [[3.764, 8.488, 8.78], [6.945, 4.136, 1.41], [6.871, 7.005, 2.233], [3.881, 1.333, 6.909], [6.973, 1.455, 6.193], [6.106, 3.258, 3.987], [5.193, 6.653, 7.139], [1.77, 2.369, 2.107], [1.989, 8.691, 7.123], [4.512, 8.761, 2.034], [4.841, 1.984, 1.598], [0.18, 9.694, 2.35], [2.497, 5.728, 8.066], [9.654, 6.802, 2.485], [3.526, 7.262, 4.76]], "Ti": [[9.697, 3.663, 7.203], [8.663, 8.539, 7.041], [6.608, 2.137, 8.762]]}}, "run_times": ["a learned potential's quench at 7 K/ps in LAMMPS, 4 melts to a run, 4 runs (400 to 402 atoms): 3,833 to 3,956 s each on 4 vCPUs (AMD EPYC).", "a learned potential's quench of 6 small cells in LAMMPS (77 atoms): 234 s on 4 vCPUs (AMD EPYC).", "r²SCAN relaxation, 6 runs (77 to 82 atoms): 15 to 92 s each on 16 vCPUs (AMD EPYC, Intel Xeon).", "r²SCAN single point, 6 runs (77 to 82 atoms): 7 to 18 s each on 16 vCPUs (Intel Xeon).", "HSE06 single point, 6 runs (77 to 82 atoms): 21 to 30 s each on 16 vCPUs (Intel Xeon)."]}